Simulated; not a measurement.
{"series": "Ions by the loss of X from Te(OEt)X, in the gas", "what_changes": "the ligand X", "about": "These values are gathered from the members' own records, and the series may have further members that aren't given here. A pair of members is compared in the methods that have both. The methods disagree on it if two put it in opposite orders, each by more than any stated margin, and it's otherwise too close to tell if one is within that margin. Signs are counted likewise. A percentage is null where the mean size is within the margin. Agreement between methods doesn't show that they're right.", "quantities": [{"quantity": "the threshold at 0 K of dissociative attachment, with the electron on what is lost, in eV", "methods_and_checks": ["A threshold is the least energy that an electron has to bring for the parts at rest, with no barrier or resonance calculated, and a negative one means that the step gives out energy. Single points in PySCF, in a triple-zeta basis with diffuse functions (quadruple zeta for CCSD(T)), on ωB97X-D3(BJ) structures, with a shared spin–orbit shift and, unless the value is vertical, zero-point energy. A member may never have been made. Each ion has the lowest form that any start reached. Other isomers weren't searched for, and may lie lower. Thresholds of attachment aren't checked against measurements."], "members": [{"member": "e⁻ + TeH(OEt) → Te(OEt) + H⁻ (X = H)", "ωB97M-V": 1.84, "PBE0-D3(BJ)": 1.97, "r²SCAN-D4": 1.88, "B2GP-PLYP-D3(BJ)": 2.02, "CCSD(T)": 1.92}, {"member": "e⁻ + TeCl(OEt) → Te(OEt) + Cl⁻ (X = Cl)", "ωB97M-V": -0.85, "PBE0-D3(BJ)": -0.75, "r²SCAN-D4": -0.8, "B2GP-PLYP-D3(BJ)": -0.82, "CCSD(T)": -0.78}, {"member": "e⁻ + Te(OH)(OEt) → Te(OEt) + OH⁻ (X = OH, hydroxo)", "ωB97M-V": 1.12, "PBE0-D3(BJ)": 1.19, "r²SCAN-D4": 1.15, "B2GP-PLYP-D3(BJ)": 1.08, "CCSD(T)": 1.14}, {"member": "e⁻ + Te(OEt)2 → Te(OEt) + OEt⁻ (X = OEt, ethoxo)", "ωB97M-V": 0.75, "PBE0-D3(BJ)": 0.74, "r²SCAN-D4": 0.67, "B2GP-PLYP-D3(BJ)": 0.77, "CCSD(T)": 0.82}], "agreement": {"margin": 0.05, "all methods": {"on_each_member's_sign": {"agree": 4, "disagree": 0}, "on_each_pair's_order": {"agree": 6, "disagree": 0}}, "PBE0-D3(BJ) against ωB97M-V": {"on_each_member's_sign": {"agree": 4, "disagree": 0}, "on_each_pair's_order": {"agree": 6, "disagree": 0}, "mean_difference": 0.0725, "mean_absolute_difference_as_percent_of_the_mean_size": 6.8, "mean_absolute_difference_in_changes_between_members_as_percent_of_their_mean_size": 5.3}, "r²SCAN-D4 against ωB97M-V": {"on_each_member's_sign": {"agree": 4, "disagree": 0}, "on_each_pair's_order": {"agree": 6, "disagree": 0}, "mean_difference": 0.01, "mean_absolute_difference_as_percent_of_the_mean_size": 4.4, "mean_absolute_difference_in_changes_between_members_as_percent_of_their_mean_size": 4.7}, "B2GP-PLYP-D3(BJ) against ωB97M-V": {"on_each_member's_sign": {"agree": 4, "disagree": 0}, "on_each_pair's_order": {"agree": 6, "disagree": 0}, "mean_difference": 0.0475, "mean_absolute_difference_as_percent_of_the_mean_size": 5.9, "mean_absolute_difference_in_changes_between_members_as_percent_of_their_mean_size": 7.9}, "CCSD(T) against ωB97M-V": {"on_each_member's_sign": {"agree": 4, "disagree": 0}, "on_each_pair's_order": {"agree": 6, "disagree": 0}, "mean_difference": 0.06, "mean_absolute_difference_as_percent_of_the_mean_size": 5.3, "mean_absolute_difference_in_changes_between_members_as_percent_of_their_mean_size": 2.1}}}]}